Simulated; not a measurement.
{"formula": "V10Mn", "space_group": "C2/m", "property": "magnetic ground state among collinear orders", "method": {"name": "r²SCAN", "program": "dft", "known_error": "On metals of V to Ni other than oxides and halides in our tests, it told rightly whether a magnet has a net moment or is an antiferromagnet in 82 of 96, made strong magnets' net moments 14% too large on average, and gave moments to 13 of 22 that have no magnetic order. Its competing phases and elements may have used any of our builds. Put on one zero, their energies agreed within 0.13 meV per atom in nine of ten, but about one magnetic run in fifty ended in another state."}, "notes": ["The moments are spins alone, and a site's is that within a sphere whose radius is about 0.4 of its atom's shortest bond.", "A label such as V1 counts that element's sites, in the structure's order.", "Plain r²SCAN's moments in the antiferromagnetic metals that we tested were about right where the measured ones are large, but 1 to 2 μB too high where those are about 2 μB or less. Plain r²SCAN also gives moments, small or large, to many metals that have no magnetic order."], "caution": "Some of these results are doubtful; see the notes after them.", "values": {"magnetic_order": "antiferromagnetic", "kind_of_order_is_decided_in_this_method": true, "net_moment_μB_per_formula_unit": 0.0, "site_moments_μB": {"V1": [0.09, -0.09], "V2": [0.77, -0.77], "V3": [0.45, -0.45], "V4": [0.48, -0.48], "V5": [0.96, -0.96], "Mn": [2.12, -2.12]}, "list_of_orders": [{"order": "the ground state's order (spins opposed in all of the Mn–V2 pairs at 2.54 Å, all of the Mn–V5 pairs at 2.56 Å and all of the V3–V3 pairs at 2.56 Å)", "energy_meV_per_magnetic_atom": -17.8}, {"order": "spins opposed in all of the Mn–V2 pairs at 2.54 Å, all of the Mn–V5 pairs at 2.56 Å and none of the V3–V3 pairs at 2.56 Å (0.4 to 0.8 μB on V)", "energy_meV_per_magnetic_atom": 0}, {"order": "spins opposed in all of the Mn–V2 pairs at 2.54 Å, half of the Mn–V5 pairs at 2.56 Å and half of the V3–V3 pairs at 2.56 Å", "energy_meV_per_magnetic_atom": 7.7}]}, "structure": {"cell": {"a": 13.864, "b": 4.174, "c": 5.014, "beta": 88.5}, "sites": [["V", "4i", 0.0909, 0, 0.4536], ["V", "4i", 0.1815, 0, 0.913], ["V", "4i", 0.2724, 0, 0.3633], ["V", "4i", 0.3634, 0, 0.8137], ["V", "4i", 0.4554, 0, 0.2712], ["Mn", "2a", 0, 0, 0]], "relaxed_in": "r²SCAN", "starting_structure": "a guess, made by putting other elements into another crystal's structure, and relaxing or resizing it with learned potentials"}, "ground_state": {"method": "r²SCAN", "program": "dft", "energy_above_hull_meV_per_atom": 9}, "notes_on_the_results": {"notes": ["By their coarse meshes of k-points, the list's energies can be several meV off.", "Spins are opposed in all of the Mn–V2 pairs at 2.54 Å and in all of the Mn–V5 pairs at 2.56 Å.", "This is the lowest state found from 91 collinear starts. The list's distances and energies, per magnetic atom, are from rougher runs with fewer k-points, on one structure close to the final one. With the two compared states relaxed and with the full k-points, this state lies 7.5 meV per magnetic atom below the state that parallel spins led to. Some spins of a parallel start turned over by themselves, so there is no relaxed parallel state to compare with. The atoms that count as magnetic here are 2/5 of the V and all of the Mn."]}}